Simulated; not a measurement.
{"formula": "Cs3NaSi4", "space_group": "Cmcm", "property": "Bader charges", "method": {"name": "r²SCAN, with Bader's analysis of the density", "program": "our DFT code", "known_error": "In our tests on over 100 crystals, our DFT code's and VASP's mean charges of an element differed by 0.01 e in the median, and by about 0.3 e at most, in perchlorates, where our DFT code's match a calculation with all the electrons."}, "notes": ["Sites are numbered by element in the order of the structure's list, and are given only where an element's atoms differ by 0.05 e or more.", "A Bader charge is not an oxidation state: in a salt it's usually smaller, and in an alloy it also counts how the atoms share the space.", "Our own script averages the atoms' charges, and gives any maximum of the density on a bond between two like atoms of a non-metal or metalloid to those atoms.", "The remaining notes are on the crystal's structure and ground state.", "The gap in r²SCAN is typically 20 to 30% too narrow, by our tests."], "structure": {"cell": {"a": 6.867, "b": 16.041, "c": 10.181}, "sites": [["Cs", "4c", 0, 0.2395, 0.25], ["Cs", "8f", 0, 0.3869, 0.5534], ["Na", "4a", 0, 0, 0], ["Si", "8f", 0, 0.1636, 0.6328], ["Si", "8g", 0.1805, 0.9428, 0.25]], "relaxed_in": "r²SCAN", "starting_structure": "a guess, made by putting other elements into another crystal's structure, and relaxing or resizing it with learned potentials"}, "values": {"mean_charges_e": {"Cs": 0.71, "Na": 0.8, "Si": -0.74}, "charges_of_unlike_sites_e": {"Si1": -0.7, "Si2": -0.77}, "mean_basin_volumes_Å3": {"Cs": 40.7, "Na": 10.6, "Si": 36.9}}, "ground_state": {"method": "r²SCAN", "program": "our DFT code", "energy_above_hull_meV_per_atom": 10, "magnetic_order": "none"}, "run_times": {"this_property": ["Our DFT code, r²SCAN single point with Bader charges (16 atoms, 72 k-points): 29 s on 4 vCPUs (Intel Xeon)."]}}